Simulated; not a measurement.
{"material": "P-3m1 Ti₂O(10-10) on Imm2 SrSi₆N₈(100)", "family": "metals on semiconductors and insulators", "design": {"substrate": "SrSi6N8", "film": "Ti2O", "fit": 1}, "method": "One abrupt interface between two stoichiometric slabs in vacuum, at 0 K, with the film strained to the substrate. Indices are on the axes of each space group's standard setting. Each crystal was relaxed beforehand in r²SCAN+rVV10 in VASP. The learned potential PET-MAD ranked its faces and endings, and with D3 chose the arrangement, and but for magnetic metals and some other magnets set the film's thinning and inner displacements and each slab's far face, which DFT holds as they are. r²SCAN+rVV10 in our DFT code (PAW, 480 eV, dipole correction) relaxed up to 6 Å on each side of the interface, and the same atoms of each slab alone, for up to three pairs of endings. The values are those of the pair with the highest work of separation less the cost of its two cuts, which is the potential's less what the bare slabs gain in DFT. Band edges are those of the unstrained bulk crystals in HSE06, plus any spin–orbit shift from r²SCAN in VASP, lined up by the atoms' potentials in each slab's middle, and followed to the interface along any field there.", "check_against_measurements": {"summary": "The barriers were compared with published measurements on 249 pairs, whatever face was measured and with a pair's two barriers related by its measured gap, and were 0.45 eV off for electrons and 0.53 for holes (root mean square), with the largest misses on wide gaps. Their differences between two substrates under one metal beat predicting none, though for electrons only narrowly without the gaps of over 5 eV, but those between two metals on one substrate didn't: they were 0.44 eV off against 0.38, though 70% of those measured at 0.2 eV or more had the right sign. The works were compared with those of 62 pairs, mostly from liquid drops on ceramics or glass and then raised by 28% (the median by which the solid metals' calculated surface energies exceed their liquids' measured surface tensions), and were 0.76 J/m² too high on average, most of all on nitrides, SiC and diamond, and their differences were worse than predicting none (1.04 against 0.54 J/m²). The dipole is unchecked. Where two metals' barriers were calculated to differ by 0.65 eV or more, the measured difference was typically a third of that, so a ranking of metals is the calculation's, and may not hold in real contacts. The 25 electron barriers that were calculated at 0.6 eV or less, with 1.5 eV or more for holes, were 0.5 eV too low on average. About a fifth of the library was added after this comparison: most of its magnets, ordered alloys and semimetals, every crystal of over 24 atoms, and those with Pr, Nd or a noble gas. Eleven electron barriers with those metals, seven of them Cr's, were then 0.77 eV off, or 0.43 without Cr on BN, which was 2.2 eV too low. Three more were stopped unfinished.", "properties": {"electron barrier": {"bar": "missed, with an error in a change of substrate of 0.63 eV, against a bar of 0.40 and 1.31 for predicting no change", "least_change_taken_as_resolved": "0.65 eV"}, "hole barrier": {"bar": "missed, with an error in a change of substrate of 0.80 eV, against a bar of 0.40 and 1.71 for predicting no change", "least_change_taken_as_resolved": "0.8 eV"}}, "failed": {"a barrier's change between two metals on one substrate": "an error of 0.44 eV, against a bar of 0.40 and 0.38 for predicting no change", "work of separation": "an error in a change of 1.04 J/m², against a bar of 0.45 and 0.54 for predicting no change"}}, "known_limit": "Against measurements of liquid metals on crystals with a gap, this method's works of separation did worse than predicting no change. They are those of ideal, clean faces, and can be many times the measured ones, above all on diamond, SiC and nitrides. Our DFT code often warns that a k-mesh, which is shifted off Γ, lacks the crystal's symmetry. For 107 bulk crystals with that warning, the HSE06 gaps were within 0.1 eV of VASP's. Its effect on the slabs is untested.", "warnings": ["Nothing tests how far the two crystals would react in time, or whether this interface could be grown. Other faces, endings or oxygen contents can give very different values."], "caution": "Some of these results are doubtful; see the notes after them.", "substrate": {"formula": "SrSi6N8", "space_group": "Imm2", "lattice_lengths_A": [7.863, 9.268, 4.807], "face": "(100)", "cells_in_the_ending": 1, "outer_planes_before_relaxing": "N, Si₂N₂ at 0.8 Å, SrSi₂N₂ at 2.3 Å (the cut goes through a plane of Si₂N₃, and leaves it partly filled, with N)", "on_the_relaxed_bare_face": "each element's outermost atom lies at a depth of 0.0 Å for N, 0.8 Å for Si and 2.4 Å for Sr", "hse06_gap_eV": 4.44, "r2scan_rvv10_gap_without_spin_orbit_coupling_eV": 3.67, "spin_orbit_coupling_included": true, "bare_ionisation_energy_eV": 7.42, "bare_electron_affinity_eV": 2.98}, "film": {"formula": "Ti2O", "space_group": "P-3m1", "lattice_lengths_A": [2.948, 2.948, 4.814], "face": "(10-10)", "cells_in_the_ending": 1, "outer_planes_before_relaxing": "Ti, Ti at 0.9 Å, O at 1.7 Å, Ti at 2.6 Å", "on_the_relaxed_bare_face": "each element's outermost atom lies at a depth of 0.0 Å for Ti and 1.6 Å for O", "note": "The lattice lengths are the unstrained crystal's, and the bare levels the strained film's.", "bare_work_function_eV": 3.85}, "fit": "3 cells of Ti₂O(10-10) on 1 of SrSi₆N₈(100), with [0001] along [001], in 44.6 Å² and 120 atoms; the film is strained by +4.8% and −0.1% in the plane and −1.1% along its normal", "values": {"electron_barrier_eV": 1.13, "hole_barrier_eV": 3.31, "work_of_separation_J_per_m2": 4.51, "shortest_distance_across_A": 2.07, "interface_dipole_eV": -0.26}, "standard_errors": {}, "definitions": {"electron_barrier_eV": "The substrate's conduction edge less the Fermi level.", "hole_barrier_eV": "The Fermi level less the substrate's valence edge.", "work_of_separation_J_per_m2": "The energy to part the interface into two relaxed slabs, with the film still strained.", "shortest_distance_across_A": "The shortest distance between an atom of the substrate and one of the film.", "interface_dipole_eV": "How far joining raises the film's levels against the substrate's, from where a common vacuum level puts them."}, "search": ["the learned potential PET-MAD, with D3's dispersion, relaxed 32 placings of 2 pairs of endings, and has a work of separation of 4.52 J/m² for this one", "SrSi₆N₈ ends, before relaxing and in one cell of its face, in N, Si₂N₂ at 0.8 Å, SrSi₂N₂ at 2.3 Å (the cut goes through a plane of Si₂N₃, and leaves it partly filled, with N)", "Ti₂O ends, before relaxing and in one cell of its face, in Ti, Ti at 0.9 Å, O at 1.7 Å, Ti at 2.6 Å"], "other_endings": ["in the same DFT with Ti₂O ending in O, Ti at 0.9 Å, Ti at 1.7 Å, O at 2.6 Å, which ranks 1.70 J/m² behind: electron barrier 1.51 eV, hole barrier 2.93 eV, dipole −0.34 eV and work of separation 2.80 J/m², with a bare work function of 4.15 eV for Ti₂O and O–Si nearest across (its joined cell's furthest atom, of O, moved 1.83 Å; less sure, for a rearranged joined cell and a rearranged bare slab)"], "bonding": "shortest distance across 2.07 Å (Ti–N, the film's atom first); contacts within 1.17 times their covalent radii and 0.7 Å of both atoms' shortest: Ti–N 18.0 per nm² at 2.07–2.48 Å, Ti–Si 13.5 per nm² at 2.44–2.91 Å, Ti–Sr 2.2 per nm² at 3.94 Å", "structure": {"cell_A": [[4.807, 0.0, 0.0], [0.0, 9.268, 0.0], [0.0, 0.0, 46.08]], "symbols": "N Si Si N N Sr Si Si N N N N Si Si N N Si Si N N Sr Si Si N N N N Si Si N N Si Si N N Sr Si Si N N N N Si Si N N Si Si N N Sr Si Si N N N N Si Si N N Si Si N N Sr Si Si N N N N Si Si N O Ti Ti O Ti Ti O Ti Ti O Ti Ti O Ti Ti O Ti Ti O Ti Ti O Ti Ti O Ti Ti O Ti Ti O Ti Ti O Ti Ti O Ti Ti O Ti Ti O Ti Ti", "substrate_atoms": 75, "positions_from_the_learned_potential_A": [[0.35, 4.64, 6.83], [4.59, 3.32, 7.62], [4.58, 5.95, 7.63], [3.15, 2.55, 7.65], [3.15, 6.73, 7.65], [4.74, 9.26, 9.29], [2.37, 5.91, 8.92], [2.37, 3.36, 8.92], [0.7, 6.42, 9.01], [0.7, 2.85, 9.01], [3.06, 6.45, 10.47], [3.06, 2.81, 10.47], [4.77, 6.13, 10.62], [4.76, 3.14, 10.62], [2.62, 9.27, 10.65], [0.31, 4.63, 11.27], [2.35, 7.76, 11.36], [2.35, 1.51, 11.36], [0.64, 7.45, 11.52], [0.64, 1.81, 11.52], [2.4, 4.63, 12.96], [4.72, 1.18, 12.96], [4.72, 8.09, 12.96], [3.05, 1.7, 12.96], [3.05, 7.57, 12.96], [0.65, 1.83, 14.39], [0.65, 7.44, 14.39], [2.35, 1.49, 14.56], [2.35, 7.78, 14.56], [0.27, 4.63, 14.59], [2.67, 0.0, 15.25], [4.75, 3.15, 15.29], [4.75, 6.12, 15.29], [3.05, 2.81, 15.46], [3.05, 6.46, 15.46], [4.81, 0.0, 16.89], [2.31, 5.81, 16.89], [2.31, 3.46, 16.89], [0.65, 6.34, 16.89], [0.65, 2.93, 16.89], [3.05, 6.46, 18.32], [3.05, 2.81, 18.32], [4.75, 6.12, 18.49], [4.75, 3.15, 18.49], [2.67, 0.0, 18.53], [0.27, 4.63, 19.18], [2.35, 7.78, 19.22], [2.35, 1.49, 19.22], [0.65, 7.44, 19.39], [0.65, 1.83, 19.39], [2.4, 4.63, 20.82], [4.72, 1.18, 20.82], [4.72, 8.09, 20.82], [3.05, 1.7, 20.82], [3.05, 7.57, 20.82], [0.64, 1.81, 22.27], [0.64, 7.45, 22.27], [2.35, 1.48, 22.4], [2.35, 7.78, 22.4], [0.3, 4.63, 22.53], [2.63, 9.27, 23.16], [4.76, 3.13, 23.17], [4.76, 6.13, 23.17], [3.07, 2.77, 23.33], [3.07, 6.49, 23.32], [0.08, 9.27, 24.46], [2.32, 5.79, 24.71], [2.32, 3.48, 24.72], [0.68, 6.41, 24.76], [0.69, 2.85, 24.76], [3.08, 6.26, 26.18], [3.08, 3.01, 26.18], [4.81, 6.24, 26.34], [0.0, 3.03, 26.34], [0.36, 4.63, 27.12], [1.42, 4.67, 39.25], [0.46, 6.21, 38.6], [2.88, 4.68, 37.89], [1.61, 6.2, 36.96], [0.33, 4.64, 36.08], [2.9, 3.12, 35.31], [1.65, 4.65, 34.46], [0.37, 6.15, 33.6], [2.95, 4.64, 32.81], [1.68, 6.19, 31.96], [0.41, 4.62, 31.18], [2.98, 3.1, 30.28], [1.73, 4.63, 29.49], [0.48, 6.15, 28.75], [2.79, 4.63, 27.71], [1.42, 7.76, 39.25], [0.46, 0.03, 38.6], [2.88, 7.77, 37.89], [1.61, 0.03, 36.96], [0.33, 7.73, 36.08], [2.9, 6.21, 35.31], [1.65, 7.74, 34.46], [0.37, 9.24, 33.6], [2.95, 7.74, 32.79], [1.69, 9.26, 31.91], [0.41, 7.73, 31.12], [2.98, 6.16, 30.28], [1.65, 7.74, 29.38], [0.43, 9.27, 28.5], [2.91, 7.57, 27.74], [1.42, 1.58, 39.25], [0.46, 3.12, 38.6], [2.88, 1.59, 37.89], [1.61, 3.12, 36.96], [0.33, 1.55, 36.08], [2.9, 0.03, 35.31], [1.65, 1.56, 34.46], [0.37, 3.06, 33.6], [2.95, 1.54, 32.79], [1.69, 3.07, 31.96], [0.41, 1.51, 31.12], [2.97, 9.26, 30.21], [1.66, 1.52, 29.38], [0.48, 3.11, 28.75], [2.91, 1.7, 27.74]], "relaxed_positions_A": [[0.35, 4.64, 6.83], [4.59, 3.32, 7.62], [4.58, 5.95, 7.63], [3.15, 2.55, 7.65], [3.15, 6.73, 7.65], [4.74, 9.26, 9.29], [2.37, 5.91, 8.92], [2.37, 3.36, 8.92], [0.7, 6.42, 9.01], [0.7, 2.85, 9.01], [3.06, 6.45, 10.47], [3.06, 2.81, 10.47], [4.77, 6.13, 10.62], [4.76, 3.14, 10.62], [2.62, 9.27, 10.65], [0.31, 4.63, 11.27], [2.35, 7.76, 11.36], [2.35, 1.51, 11.36], [0.64, 7.45, 11.52], [0.64, 1.81, 11.52], [2.4, 4.63, 12.96], [4.72, 1.18, 12.96], [4.72, 8.09, 12.96], [3.05, 1.7, 12.96], [3.05, 7.57, 12.96], [0.65, 1.83, 14.39], [0.65, 7.44, 14.39], [2.35, 1.49, 14.56], [2.35, 7.78, 14.56], [0.27, 4.63, 14.59], [2.67, 0.0, 15.25], [4.75, 3.15, 15.29], [4.75, 6.12, 15.29], [3.05, 2.81, 15.46], [3.05, 6.46, 15.46], [4.81, 0.0, 16.89], [2.31, 5.81, 16.89], [2.31, 3.46, 16.89], [0.65, 6.34, 16.89], [0.65, 2.93, 16.89], [3.05, 6.46, 18.32], [3.05, 2.81, 18.32], [4.75, 6.12, 18.49], [4.75, 3.15, 18.49], [2.67, 0.0, 18.53], [0.27, 4.63, 19.18], [2.35, 7.78, 19.22], [2.35, 1.49, 19.22], [0.65, 7.44, 19.39], [0.65, 1.83, 19.39], [2.4, 4.63, 20.82], [4.72, 1.18, 20.82], [4.72, 8.09, 20.82], [3.05, 1.7, 20.82], [3.05, 7.57, 20.82], [0.64, 1.82, 22.25], [0.64, 7.44, 22.26], [2.35, 1.49, 22.42], [2.35, 7.78, 22.42], [0.28, 4.63, 22.49], [2.64, 9.27, 23.14], [4.75, 3.14, 23.18], [4.75, 6.13, 23.18], [3.05, 2.79, 23.31], [3.05, 6.48, 23.31], [0.16, 9.27, 24.56], [2.3, 5.79, 24.73], [2.3, 3.47, 24.73], [0.66, 6.39, 24.76], [0.66, 2.88, 24.76], [3.06, 6.26, 26.17], [3.06, 3.0, 26.17], [4.78, 6.27, 26.38], [-0.03, 3.0, 26.38], [0.35, 4.63, 27.14], [1.41, 4.67, 39.27], [0.45, 6.21, 38.62], [2.87, 4.68, 37.91], [1.6, 6.21, 36.98], [0.32, 4.64, 36.1], [2.89, 3.13, 35.33], [1.64, 4.66, 34.48], [0.36, 6.16, 33.62], [2.94, 4.64, 32.83], [1.68, 6.18, 31.97], [0.39, 4.63, 31.2], [2.96, 3.09, 30.28], [1.72, 4.63, 29.53], [0.47, 6.12, 28.76], [2.76, 4.63, 27.71], [1.41, 7.76, 39.27], [0.45, 0.04, 38.62], [2.87, 7.77, 37.91], [1.6, 0.03, 36.98], [0.32, 7.73, 36.1], [2.89, 6.22, 35.33], [1.64, 7.75, 34.48], [0.36, 9.25, 33.62], [2.94, 7.74, 32.8], [1.68, 9.27, 31.93], [0.4, 7.73, 31.13], [2.96, 6.18, 30.28], [1.64, 7.75, 29.39], [0.39, 9.26, 28.5], [2.83, 7.64, 27.7], [1.41, 1.58, 39.27], [0.45, 3.12, 38.62], [2.87, 1.59, 37.91], [1.6, 3.12, 36.98], [0.32, 1.55, 36.1], [2.89, 0.04, 35.33], [1.64, 1.57, 34.48], [0.36, 3.07, 33.62], [2.94, 1.54, 32.8], [1.68, 3.08, 31.97], [0.4, 1.52, 31.13], [2.95, 9.27, 30.2], [1.64, 1.51, 29.39], [0.47, 3.14, 28.76], [2.83, 1.63, 27.7]], "largest_force_eV_per_A": 0.035}, "notes_on_the_results": {"warnings": ["SrSi₆N₈'s bare levels, and so the dipole, are those of its partly filled plane, and may be far from a real surface's. So may the line-up, where the crystals hardly bond."]}, "run_times": ["structure search with the learned potential PET-MAD and D3 (120 atoms): 524 s on 16 vCPUs (AMD EPYC).", "r²SCAN+rVV10 potentials and edges of a bulk crystal in our DFT code (15 atoms): 15 s on 16 vCPUs (Intel Xeon).", "HSE06 band edges of a bulk crystal in our DFT code (15 atoms): 12 s on 16 vCPUs (AMD EPYC).", "r²SCAN+rVV10 relaxation of a slab in our DFT code, 5 runs (45 to 120 atoms): 52 to 543 s each on 16 vCPUs (AMD EPYC, Intel Xeon).", "r²SCAN+rVV10 single point of a slab in our DFT code, 5 runs (45 to 120 atoms): 40 to 297 s each on 16 vCPUs (AMD EPYC, Intel Xeon)."]}